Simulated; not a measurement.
{"series": "Paramagnetic pairs with vanadium (V, which isn't a vacancy) on a site of Si in 4H-SiC, at the charge -1", "what_changes": "its partner (a small v is a vacancy)", "about": "These values are gathered from the members' own records, and the series may have further members that aren't given here. A pair of members is compared in the methods that have both. The methods disagree on it if two put it in opposite orders, each by more than any stated margin, and it's otherwise too close to tell if one is within that margin. Signs are counted likewise. A percentage is null where the mean size is within the margin. Agreement between methods doesn't show that they're right.", "quantities": [{"quantity": "the principal hyperfine coupling of ¹³C, for the shell and along the axis where it's largest in HSE06, in MHz", "methods_and_checks": ["These are calculated by DFT in VASP, in HSE06, a dielectric-dependent PBE0, r²SCAN and PBEsol, all at HSE06's static structure, with no spin–orbit coupling. Even in the hybrids, a small isotropic part can be off by tens of per cent or more for that reason, as each record's tests on radicals show. Each cell has one k-point. For the same spin density a coupling goes as 1/S. Against measured couplings, HSE06's median error in size was 7% for nuclei other than transition-metal guests' own, which passed our check, and 39% for those, which missed it: d³ and d⁵ ions were too small, and the d⁷ and d⁸ ions of Co, Ni and Cu too large."], "members": [{"member": "Al_Si, S = 1/2", "note": "on the hexagonal site of Si and the quasi-cubic site of Si", "HSE06": -27.1, "DD-PBE0": -24.5, "r²SCAN": -25.5, "PBEsol": -21.7}, {"member": "B_C, S = 1/2", "note": "on the quasi-cubic site of C and the quasi-cubic site of Si; its one k-point may be rough", "HSE06": -21.1, "DD-PBE0": -18.7, "r²SCAN": -19.4, "PBEsol": -15.5}, {"member": "B_Si, S = 1/2", "note": "on the hexagonal site of Si and the quasi-cubic site of Si", "HSE06": -23.2, "DD-PBE0": -19.3, "r²SCAN": -19.9, "PBEsol": -14.2}, {"member": "C_Si, S = 1", "note": "on the quasi-cubic site of Si and the quasi-cubic site of Si. In PBEsol this coupling differs between the one k-point and a mesh by 10% of the larger.", "HSE06": 16.3, "DD-PBE0": 19.8, "r²SCAN": 25.3, "PBEsol": 32.6}, {"member": "Cl_C, S = 3/2", "note": "on the hexagonal site of C and the hexagonal site of Si", "HSE06": -10.4, "DD-PBE0": -9.62, "r²SCAN": -9.06, "PBEsol": -8.34}, {"member": "F_C, S = 3/2", "note": "on the hexagonal site of Si and the quasi-cubic site of C", "HSE06": 15.0, "DD-PBE0": 14.5, "r²SCAN": 16.6, "PBEsol": 13.0}, {"member": "F_i, S = 1/2", "note": "on the hexagonal site of Si", "HSE06": -23.4, "DD-PBE0": -19.1, "r²SCAN": -19.2, "PBEsol": -14.5}, {"member": "Ga_Si, S = 1/2", "note": "on the hexagonal site of Si and the quasi-cubic site of Si", "HSE06": -27.6, "DD-PBE0": -25.0, "r²SCAN": -26.3, "PBEsol": -21.9}, {"member": "H_i, S = 1/2", "note": "on the hexagonal site of Si", "HSE06": -19.6, "DD-PBE0": -16.4, "r²SCAN": -18.6, "PBEsol": -12.1}, {"member": "Sc_Si, S = 1/2", "note": "on the quasi-cubic site of Si and the quasi-cubic site of Si", "HSE06": -33.7, "DD-PBE0": -30.4, "r²SCAN": -32.6, "PBEsol": -26.1}, {"member": "Si_C, S = 1", "note": "on the quasi-cubic site of C and the quasi-cubic site of Si", "HSE06": -12.6, "DD-PBE0": -11.6, "r²SCAN": -9.98, "PBEsol": -9.85}, {"member": "v_Si, S = 1", "note": "on the hexagonal site of Si and the quasi-cubic site of Si; another state is close", "HSE06": 119.0, "DD-PBE0": 112.0, "r²SCAN": 139.0, "PBEsol": 96.7}], "agreement": {"margin": 1.0, "all methods": {"on_each_member's_sign": {"agree": 12, "disagree": 0}, "on_each_pair's_order": {"agree": 59, "disagree": 1, "too_close_to_tell": 6}}, "DD-PBE0 against HSE06": {"on_each_member's_sign": {"agree": 12, "disagree": 0}, "on_each_pair's_order": {"agree": 62, "disagree": 0, "too_close_to_tell": 4}, "mean_difference": 1.67, "mean_absolute_difference_as_percent_of_the_mean_size": 10.1, "mean_absolute_difference_in_changes_between_members_as_percent_of_their_mean_size": 8.0}, "r²SCAN against HSE06": {"on_each_member's_sign": {"agree": 12, "disagree": 0}, "on_each_pair's_order": {"agree": 59, "disagree": 0, "too_close_to_tell": 7}, "mean_difference": 4.06, "mean_absolute_difference_as_percent_of_the_mean_size": 14.0, "mean_absolute_difference_in_changes_between_members_as_percent_of_their_mean_size": 12.7}, "PBEsol against HSE06": {"on_each_member's_sign": {"agree": 12, "disagree": 0}, "on_each_pair's_order": {"agree": 62, "disagree": 1, "too_close_to_tell": 3}, "mean_difference": 3.88, "mean_absolute_difference_as_percent_of_the_mean_size": 27.3, "mean_absolute_difference_in_changes_between_members_as_percent_of_their_mean_size": 24.4}}}, {"quantity": "the principal hyperfine coupling of ²⁹Si, for the shell and along the axis where it's largest in HSE06, in MHz", "methods_and_checks": ["These are calculated by DFT in VASP, in HSE06, a dielectric-dependent PBE0, r²SCAN and PBEsol, all at HSE06's static structure, with no spin–orbit coupling. Even in the hybrids, a small isotropic part can be off by tens of per cent or more for that reason, as each record's tests on radicals show. Each cell has one k-point. For the same spin density a coupling goes as 1/S. Against measured couplings, HSE06's median error in size was 7% for nuclei other than transition-metal guests' own, which passed our check, and 39% for those, which missed it: d³ and d⁵ ions were too small, and the d⁷ and d⁸ ions of Co, Ni and Cu too large."], "members": [{"member": "Al_Si, S = 1/2", "note": "on the hexagonal site of Si and the quasi-cubic site of Si", "HSE06": -29.9, "DD-PBE0": -32.3, "r²SCAN": -36.3, "PBEsol": -38.1}, {"member": "B_C, S = 1/2", "note": "on the quasi-cubic site of C and the quasi-cubic site of Si; its one k-point may be rough. In PBEsol this coupling differs between the one k-point and a mesh by 15% of the larger.", "HSE06": -36.4, "DD-PBE0": -38.3, "r²SCAN": -42.8, "PBEsol": -40.1}, {"member": "B_Si, S = 1/2", "note": "on the hexagonal site of Si and the quasi-cubic site of Si. In PBEsol this coupling differs between the one k-point and a mesh by 22% of the larger.", "HSE06": -36.8, "DD-PBE0": -40.2, "r²SCAN": -44.1, "PBEsol": -52.2}, {"member": "C_Si, S = 1", "note": "on the quasi-cubic site of Si and the quasi-cubic site of Si. In PBEsol this coupling differs between the one k-point and a mesh by 23% of the larger.", "HSE06": -20.7, "DD-PBE0": -23.3, "r²SCAN": -25.9, "PBEsol": -30.2}, {"member": "Cl_C, S = 3/2", "note": "on the hexagonal site of C and the hexagonal site of Si. In PBEsol this coupling differs between the one k-point and a mesh by 10% of the larger.", "HSE06": -10.5, "DD-PBE0": -11.2, "r²SCAN": -11.6, "PBEsol": -13.4}, {"member": "F_C, S = 3/2", "note": "on the hexagonal site of Si and the quasi-cubic site of C", "HSE06": -52.6, "DD-PBE0": -50.5, "r²SCAN": -59.1, "PBEsol": -44.6}, {"member": "F_i, S = 1/2", "note": "on the hexagonal site of Si. In PBEsol this coupling differs between the one k-point and a mesh by 11% of the larger.", "HSE06": -28.0, "DD-PBE0": -31.2, "r²SCAN": -35.5, "PBEsol": -39.4}, {"member": "Ga_Si, S = 1/2", "note": "on the hexagonal site of Si and the quasi-cubic site of Si", "HSE06": -29.4, "DD-PBE0": -32.2, "r²SCAN": -36.1, "PBEsol": -40.7}, {"member": "H_i, S = 1/2", "note": "on the hexagonal site of Si", "HSE06": -28.7, "DD-PBE0": -30.2, "r²SCAN": -32.7, "PBEsol": -33.2}, {"member": "Sc_Si, S = 1/2", "note": "on the quasi-cubic site of Si and the quasi-cubic site of Si", "HSE06": -35.8, "DD-PBE0": -39.3, "r²SCAN": -44.1, "PBEsol": -49.3}, {"member": "Si_C, S = 1", "note": "on the quasi-cubic site of C and the quasi-cubic site of Si", "HSE06": 39.4, "DD-PBE0": 35.2, "r²SCAN": 31.9, "PBEsol": 29.3}, {"member": "v_Si, S = 1", "note": "on the hexagonal site of Si and the quasi-cubic site of Si; another state is close", "HSE06": 14.0, "DD-PBE0": 12.5, "r²SCAN": 13.5, "PBEsol": 10.0}], "agreement": {"margin": 1.0, "all methods": {"on_each_member's_sign": {"agree": 12, "disagree": 0}, "on_each_pair's_order": {"agree": 54, "disagree": 3, "too_close_to_tell": 9}}, "DD-PBE0 against HSE06": {"on_each_member's_sign": {"agree": 12, "disagree": 0}, "on_each_pair's_order": {"agree": 59, "disagree": 0, "too_close_to_tell": 7}, "mean_difference": -2.13, "mean_absolute_difference_as_percent_of_the_mean_size": 8.2, "mean_absolute_difference_in_changes_between_members_as_percent_of_their_mean_size": 6.9}, "r²SCAN against HSE06": {"on_each_member's_sign": {"agree": 12, "disagree": 0}, "on_each_pair's_order": {"agree": 58, "disagree": 0, "too_close_to_tell": 8}, "mean_difference": -5.62, "mean_absolute_difference_as_percent_of_the_mean_size": 18.6, "mean_absolute_difference_in_changes_between_members_as_percent_of_their_mean_size": 10.4}, "PBEsol against HSE06": {"on_each_member's_sign": {"agree": 12, "disagree": 0}, "on_each_pair's_order": {"agree": 55, "disagree": 3, "too_close_to_tell": 8}, "mean_difference": -7.21, "mean_absolute_difference_as_percent_of_the_mean_size": 28.3, "mean_absolute_difference_in_changes_between_members_as_percent_of_their_mean_size": 26.6}}}]}